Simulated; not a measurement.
{"property": "cleavage with guests", "host": "TaN", "host_structure": "WC-type", "plane": "(1 0 -1 0)", "guest": "O on N sites", "coverage": "2.95 per nm², which is 1 in 4 of the plane's own cells", "series": ["The cleavage of WC-type TaN on (1 0 -1 0), with guests on N sites, 1 in 4 cells", "The cleavage of WC-type TaN on (1 0 -1 0), with O on N sites"], "definition": "The guests lie in an ordered sheet at the cut. The work of separation is the energy to part the crystal at a cut, per unit area, and so is the sum of the two new faces' energies. The rigid one moves the two sides apart with no atom relaxed, and the traction is its slope with the opening. The relaxed work's change for each guest is the guest's energy on the new face less that in the crystal, which is the segregation energy in Rice and Wang's theory of embrittlement. A negative one weakens the crystal. The number of guests is fixed, as in a fast fracture, and every cell is neutral. The relaxed work takes them from their lowest form in the crystal to their lowest on a face, and the rigid one parts the crystal as it has relaxed around them. The rigid values are those of one cut. The cut one layer further along, or one that leaves the guests on the other half, can be weaker. Other defects of the same atoms in the crystal, such as an interstitial guest beside a vacancy, weren't searched, and may be lower. The z axis is the plane's normal, so a slab's upper face is (1 0 -1 0).", "method": "r²SCAN in VASP 6.6.1 (a patched build), on 40 sites that are 12.7 Å thick, in a cell of 5.87 × 6.47 Å at 63°, with about 12.5 Å of vacuum once they're apart. The learned potential PET-MAD ranked the plane's cuts, of which r²SCAN's lowest was taken, and searched the clean faces for a reconstruction in this cell. It then relaxed the guest from the faces' outermost N sites, and from each sort of N site in the crystal, in 34 relaxations. r²SCAN relaxed the lowest forms, and every value and structure here is DFT's. In the crystal the plane's lattice and the cell's lean were held, and its height relaxed on the coarser mesh, so the traction at no opening isn't quite zero. The guest was given no moment of its own in its relaxations. In the guest's relaxations, the host's own atoms were given moments only on a face whose clean form has some. Proposed forms in which a layer peels off were left out, since in a metastable crystal they begin another phase. So were clean faces on which the search's heat or hard shakes had put an atom on another element's site, or sunk one metal below another, which takes diffusion. The slab's middle, with 8 of its atoms, was held as in the crystal. The rest was relaxed on 16 k-points, and the energy is on 48 k-points, with Methfessel–Paxton smearing of 0.2 eV and, where its faces differ, a dipole correction. A relaxation had that only if the slab has a gap and its two vacuum levels differ by over 1 eV. The closed cell has the same points in the plane, and its cut was opened by lengthening its third vector, with fewer points along that as it opens, which can move the curve's tail by up to 3% of the work. All values are from plane waves to 600 eV and the PAW datasets Ta_sv_GW, N_GW_new and O_GW_new. Stresses were corrected for the basis's Pulay stress. Moments, parallel on each face, were tried on any d elements among the atoms that lose bonds, and then also on any C or N that loses about three or more. A magnetic state is given if it's over 4 meV lower, so where moments are just setting in, a traction can be too high by a few per cent of the peak. PBEsol, RPBE and r²SCAN+rVV10 repeated the key energies, and the traction at r²SCAN's peak, as single points on its structures, strained to their own lattices, but for r²SCAN+rVV10, which is on r²SCAN's. The other functionals had the starting moments of r²SCAN's magnetic states, and tried no others. Bader's charges are from critic2. Neighbours are listed out to 2.72 Å, or to 1.22 times the nearest one's distance if that is more, and gaps are those on the k-mesh. There is no spin–orbit coupling, zero-point motion or temperature.", "known_errors": "Values of this sort haven't been checked against measurements. In a few tests, a finer k-mesh, a thicker slab or single points in a second code, our DFT code, moved a guest's change in the relaxed work by about 0.01 eV, or under 1% of its cell's work. A harder search of 9 random cases moved none by over 0.01 eV. Those forms are included, but a face, or a guest on a site, may have a lower one too. The changes in the rigid work and the traction depend far more on the guest's form, and on how it lies to the cut: with N in AlN, two equally low forms give the first as 0.0 and −1.0 eV. ", "doubts": ["Some of these results are doubtful; see the notes after them."], "change_in_the_relaxed_work_eV_per_guest": {"r2SCAN": -2.54, "PBEsol": -2.46, "RPBE": -2.43, "r2SCAN+rVV10": -2.55}, "agreement_on_that_change": "The methods agree on the sign. They span 0.12 eV, or 5% of their mean size.", "change_in_the_relaxed_work_percent": {"r2SCAN": -28.8, "PBEsol": -28.0, "RPBE": -38.6, "r2SCAN+rVV10": -24.5}, "change_in_the_rigid_work_eV_per_guest": {"r2SCAN": null, "PBEsol": -2.82, "RPBE": -2.81, "r2SCAN+rVV10": null}, "change_in_the_peak_traction_percent": {"r2SCAN": -9.0, "PBEsol": -9.1, "RPBE": -10.8, "r2SCAN+rVV10": -8.7}, "agreement_on_the_traction's_change": "The methods agree on the sign. They span 2.1 percentage points, or 22% of their mean size.", "relaxed_work_of_separation_J_per_m2": {"with_guests": {"r2SCAN": 2.97, "PBEsol": 3.02, "RPBE": 1.789, "r2SCAN+rVV10": 3.73}, "clean": {"r2SCAN": 4.17, "PBEsol": 4.2, "RPBE": 2.92, "r2SCAN+rVV10": 4.94}}, "peak_traction_GPa": {"with_guests": {"r2SCAN": 57.3, "PBEsol": 57.2, "RPBE": 49.3, "r2SCAN+rVV10": 59.3}, "clean": {"r2SCAN": 62.9, "PBEsol": 63.0, "RPBE": 55.3, "r2SCAN+rVV10": 65.0}}, "cut": {"bonds_broken_in_the_cell": "8 Ta–N of 2.23 Å", "outermost_atoms": "4 N on the upper face and 4 Ta on the lower", "gap_between_its_atomic_planes_ang": 1.7}, "perfect_crystal_r2SCAN": {"space_group": "P-6m2 (187)", "conventional_cell_to_which_the_indices_refer": {"a_ang": 2.936, "c_ang": 2.885, "gamma": 120.0}, "atoms": [{"element": "Ta", "neighbours_ang": "6 N at 2.226", "bader_charge_e": 1.64}, {"element": "N", "neighbours_ang": "6 Ta at 2.226", "bader_charge_e": -1.64}]}, "guest_in_the_crystal_r2SCAN": {"distance_from_the_cut's_middle_ang": 0.85, "neighbours_ang": "6 Ta at 2.250", "bader_charge_e": -1.32, "expansion_along_the_normal_ang": 0.0, "starts_on_the_coarser_mesh": [{"start": "one of the search's", "ended": "as the one given"}], "structure": {"cell_ang": [[0.0, -5.872, 0.0], [5.769, -2.936, 0.0], [0.0, -1.468, 12.709]], "atoms_ang": ["Ta -0.002 -1.468 0.844", "N -1.442 0.008 1.682", "Ta 0.000 -2.936 3.393", "N -1.442 -1.468 4.235", "Ta 0.000 -4.404 5.934", "N -1.442 -2.936 6.784", "Ta -0.001 -5.872 8.474", "N -1.442 -4.407 9.332", "Ta 0.016 -7.355 11.003", "Ta 2.869 -1.468 0.864", "N 1.442 0.000 1.695", "Ta 2.885 -2.936 3.392", "N 1.442 -1.468 4.238", "Ta 2.884 -4.404 5.933", "N 1.443 -2.936 6.783", "Ta 2.885 -5.872 8.471", "N 1.442 -4.404 9.322", "Ta 2.869 -7.324 11.003", "N 1.440 -5.872 11.852", "Ta 5.785 -1.468 0.864", "N 4.327 -0.008 1.682", "Ta 5.769 -2.936 3.392", "N 4.327 -1.468 4.238", "Ta 5.769 -4.404 5.933", "N 4.327 -2.936 6.783", "Ta 5.768 -5.872 8.471", "N 4.327 -4.400 9.333", "Ta 5.785 -7.324 11.003", "N 4.327 -5.872 11.853", "Ta 8.656 -1.468 0.844", "N 7.211 0.000 1.695", "Ta 8.654 -2.936 3.393", "N 7.212 -1.468 4.238", "Ta 8.654 -4.404 5.934", "N 7.211 -2.936 6.783", "Ta 8.655 -5.872 8.474", "N 7.211 -4.404 9.322", "Ta 8.638 -7.355 11.003", "N 7.214 -5.872 11.852", "O -1.442 -5.871 11.858"]}}, "guest_on_a_face_r2SCAN": {"face": "upper", "height_over_the_host's_outermost_atom_ang": 0.01, "neighbours_ang": "4 Ta at 2.192", "bader_charge_e": -1.3, "work_function_eV": {"upper_face": 4.53, "lower_face": 3.83}, "starts_on_the_coarser_mesh": [{"start": "one of the search's", "ended": "as the one given"}], "structure": {"cell_ang": [[0.0, -5.872, 0.0], [5.769, -2.936, 0.0], [0.0, 0.0, 23.5]], "atoms_ang": ["Ta 1.444 -1.469 6.431", "N 0.002 -0.001 5.946", "Ta 0.001 -2.937 8.779", "N -1.441 -1.469 9.653", "Ta 0.002 -4.405 11.335", "N -1.441 -2.937 12.183", "Ta 0.001 -5.873 13.887", "N -1.441 -4.410 14.740", "Ta 0.021 -7.366 16.448", "Ta 4.328 -1.469 6.431", "N 2.886 -0.001 5.946", "Ta 2.886 -2.937 8.778", "N 1.444 -1.469 9.653", "Ta 2.886 -4.405 11.335", "N 1.444 -2.937 12.183", "Ta 2.887 -5.873 13.885", "N 1.444 -4.405 14.724", "Ta 2.866 -7.316 16.448", "N 1.439 -5.873 17.068", "Ta 7.213 -1.469 6.431", "N 5.771 -0.001 5.946", "Ta 5.771 -2.937 8.778", "N 4.328 -1.469 9.653", "Ta 5.771 -4.405 11.335", "N 4.328 -2.937 12.183", "Ta 5.770 -5.873 13.885", "N 4.328 -4.400 14.740", "Ta 5.790 -7.316 16.448", "N 4.328 -5.873 17.102", "Ta 10.098 -1.469 6.431", "N 8.655 -0.001 5.946", "Ta 8.655 -2.937 8.779", "N 7.213 -1.469 9.653", "Ta 8.655 -4.405 11.335", "N 7.213 -2.937 12.183", "Ta 8.656 -5.873 13.887", "N 7.213 -4.405 14.724", "Ta 8.636 -7.366 16.448", "N 7.218 -5.873 17.068", "O -1.441 -5.873 17.109"]}}, "clean_slab_r2SCAN": {"work_function_eV": {"upper_face": 5.45, "lower_face": 3.86}, "largest_move_from_the_crystal's_sites_ang": 1.84}, "rigid_opening_with_guests_r2SCAN": {"columns": ["opening_ang", "energy_J_per_m2", "traction_GPa"], "rows": ["0 | 0.0 | 0.14", "0.25 | 0.655 | 45.0", "0.45 | 1.692 | 56.6", "0.52 | 2.092 | 57.3", "0.65 | 2.827 | 55.1", "0.9 | 4.051 | 40.9", "1.4 | 5.235 | 9.48", "2.2 | 5.446 | 0.79", "apart | 5.548 | –"]}, "rigid_opening_clean_r2SCAN": {"columns": ["opening_ang", "energy_J_per_m2", "traction_GPa", "largest_moment_muB"], "rows": ["0 | 0.0 | 0.01 | –", "0.25 | 0.727 | 50.0 | –", "0.45 | 1.879 | 62.3 | –", "0.51 | 2.256 | 62.9 | –", "0.65 | 3.128 | 60.9 | –", "0.9 | 4.535 | 50.7 | –", "1.4 | 6.119 | 12.6 | 0.72", "2.2 | 6.695 | 3.99 | 0.78", "apart | 6.938 | – | 0.2"]}, "notes_on_the_results": {"doubts": ["From either of two starts, a single point for PBEsol's value kept under half the moments of the state that it repeats, so it may be another magnetic state's.", "From either of two starts, a single point for RPBE's value kept under half the moments of the state that it repeats, so it may be another magnetic state's.", "r²SCAN gave the host's atoms at the faces moments of up to 0.2 μB, though the crystal isn't a magnet. It tends to overstate metals' magnetism.", "Even in the plane's own cell, the clean faces are a reconstruction that the search found, and which may need heat to form. Relaxed as they were cut, their work without spin is 1.98 J/m², or 48%, higher.", "In r²SCAN, with or without rVV10, the rigid cut's Ta face has several magnetic orders, and the cuts with and without the guest needn't be in the same one, so those two changes in the rigid work aren't given."]}, "run_times": ["r²SCAN relaxation of the crystal, in VASP (2 atoms): 229 s on 16 vCPUs (AMD EPYC).", "a search of cuts and their faces on the learned potential PET-MAD (10 atoms): 109 s on 16 vCPUs (AMD EPYC).", "r²SCAN relaxation of a slab, in VASP, 2 runs (10 atoms): 263 to 290 s each on 16 vCPUs (AMD EPYC).", "r²SCAN trial of moments, in VASP (10 atoms): 219 s on 16 vCPUs (AMD EPYC).", "r²SCAN relaxation of a slab, from a shake, in VASP (10 atoms): 478 s on 16 vCPUs (AMD EPYC).", "a search of faces in a wider cell on the learned potential PET-MAD (40 atoms): 562 s on 16 vCPUs (AMD EPYC).", "r²SCAN relaxation of a slab, in VASP, 2 runs (40 atoms): 622 to 1,217 s each on 32 vCPUs (AMD EPYC).", "r²SCAN trial of moments, in VASP (40 atoms): 1,871 s on 32 vCPUs (Intel Xeon).", "r²SCAN relaxation of a slab, from a shake, in VASP (40 atoms): 2,639 s on 32 vCPUs (AMD EPYC).", "a search of a guest's sites on the learned potential PET-MAD (40 atoms): 80 s on 16 vCPUs (AMD EPYC).", "r²SCAN single point of the closed cell, in VASP, 3 runs (40 atoms): 424 to 1,021 s each on 32 vCPUs (AMD EPYC).", "r²SCAN single point of a slab, in VASP, 4 runs (40 atoms): 1,189 to 6,333 s each on 32 vCPUs (AMD EPYC, Intel Xeon).", "r²SCAN single point of a partly opened cut, in VASP, 14 runs (40 atoms): 848 to 4,632 s each on 32 vCPUs (AMD EPYC, Intel Xeon).", "PBEsol relaxation of the crystal, in VASP (2 atoms): 56 s on 16 vCPUs (AMD EPYC).", "PBEsol single point of the closed cell, in VASP, 2 runs (40 atoms): 591 to 699 s each on 32 vCPUs (AMD EPYC, Intel Xeon).", "PBEsol single point of a slab, in VASP, 5 runs (40 atoms): 795 to 2,892 s each on 32 vCPUs (AMD EPYC).", "PBEsol single point of a partly opened cut, in VASP, 2 runs (40 atoms): 784 to 984 s each on 32 vCPUs (AMD EPYC, Intel Xeon).", "RPBE relaxation of the crystal, in VASP (2 atoms): 53 s on 16 vCPUs (AMD EPYC).", "RPBE single point of the closed cell, in VASP, 2 runs (40 atoms): 551 to 761 s each on 32 vCPUs (AMD EPYC).", "RPBE single point of a slab, in VASP, 5 runs (40 atoms): 1,080 to 4,256 s each on 32 vCPUs (AMD EPYC, Intel Xeon).", "RPBE single point of a partly opened cut, in VASP, 2 runs (40 atoms): 906 to 1,265 s each on 32 vCPUs (AMD EPYC, Intel Xeon).", "r²SCAN+rVV10 single point of the closed cell, in VASP, 2 runs (40 atoms): 573 to 1,363 s each on 32 vCPUs (AMD EPYC).", "r²SCAN+rVV10 single point of a slab, in VASP, 4 runs (40 atoms): 2,311 to 3,466 s each on 32 vCPUs (AMD EPYC, Intel Xeon).", "r²SCAN+rVV10 single point of a partly opened cut, in VASP, 2 runs (40 atoms): 1,014 to 1,066 s each on 32 vCPUs (Intel Xeon).", "r²SCAN relaxation of the crystal with its guest, in VASP (40 atoms): 1,119 s on 32 vCPUs (AMD EPYC)."]}